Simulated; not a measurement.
{"material": "R-3c AlF₃(01-12) on I-42m Zr₃GeO₈(001)", "family": "junctions of semiconductors and insulators", "design": {"substrate": "Zr3GeO8", "film": "AlF3", "fit": 1}, "method": "One abrupt interface between two stoichiometric slabs in vacuum, at 0 K, with the film strained to the substrate. Indices are on the axes of each space group's standard setting. Each crystal was relaxed beforehand in r²SCAN+rVV10 in VASP. The learned potential PET-MAD ranked its faces and endings, and with D3 chose the arrangement, and but for magnetic metals and some other magnets set the film's thinning and inner displacements and each slab's far face, which DFT holds as they are. r²SCAN+rVV10 in our DFT code (PAW, 480 eV, dipole correction) relaxed up to 6 Å on each side of the interface, and the same atoms of each slab alone, for up to three pairs of endings. The values are those of the pair with the highest work of separation less the cost of its two cuts, which is the potential's less what the bare slabs gain in DFT. Band edges are those of the unstrained bulk crystals in HSE06, plus any spin–orbit shift from r²SCAN in VASP, lined up by the atoms' potentials in each slab's middle, and followed to the interface along any field there.", "check_against_measurements": {"summary": "The valence offsets were compared with published measurements on 103 pairs, whatever face was measured, and the conduction offsets on 40, many of them derived from measured gaps. They were 0.91 and 0.93 eV off (root mean square). Half of the valence offsets were within 0.38 eV, but 19 missed by over 1 eV, and the worst by 3.9 eV. Sorted afterwards, those with a face that is said to be made neutral by a partly filled plane, or with a warning of a field, did no better than predicting no change, and those with a gap of over 6 eV were about 1.2 eV off. The work and the dipole are unchecked. About a fifth of the library was added after this comparison: most of its magnets, ordered alloys and semimetals, every crystal of over 24 atoms, and those with Pr, Nd or a noble gas.", "properties": {"valence offset": {"bar": "missed, with a mean error in a change of 0.92 eV, against a bar of 0.35 and 1.76 for predicting no change", "least_change_taken_as_resolved": "0.95 eV"}, "conduction offset": {"bar": "missed, with a mean error in a change of 0.70 eV, against a bar of 0.35 and 1.42 for predicting no change", "least_change_taken_as_resolved": "0.95 eV"}}}, "known_limit": "Our DFT code often warns that a k-mesh, which is shifted off Γ, lacks the crystal's symmetry. For 107 bulk crystals with that warning, the HSE06 gaps were within 0.1 eV of VASP's. Its effect on the slabs is untested.", "warnings": ["Nothing tests how far the two crystals would react in time, or whether this interface could be grown. Other faces, endings or oxygen contents can give very different values."], "caution": "Some of these results are doubtful; see the notes after them.", "substrate": {"formula": "Zr3GeO8", "space_group": "I-42m", "lattice_lengths_A": [5.009, 5.009, 10.454], "face": "(001)", "cells_in_the_ending": 1, "outer_planes_before_relaxing": "O₂, ZrGe at 0.9 Å, O₂ at 1.9 Å, O₂ at 2.6 Å", "on_the_relaxed_bare_face": "each element's outermost atom lies at a depth of 0.0 Å for O, 0.7 Å for Ge and 0.9 Å for Zr", "hse06_gap_eV": 5.72, "r2scan_rvv10_gap_without_spin_orbit_coupling_eV": 4.58, "spin_orbit_coupling_included": true, "bare_ionisation_energy_eV": 8.66, "bare_electron_affinity_eV": 2.94}, "film": {"formula": "AlF3", "space_group": "R-3c", "lattice_lengths_A": [4.795, 4.795, 12.48], "face": "(01-12)", "cells_in_the_ending": 1, "outer_planes_before_relaxing": "F, F₂ at 1.4 Å, Al₂ at 1.7 Å, F₂ at 2.1 Å (the cut goes through a plane of F₂, and leaves it partly filled, with F)", "on_the_relaxed_bare_face": "each element's outermost atom lies at a depth of 0.0 Å for F and 1.6 Å for Al", "note": "The lattice lengths are the unstrained crystal's, and the bare levels the strained film's.", "hse06_gap_eV": 10.75, "r2scan_rvv10_gap_without_spin_orbit_coupling_eV": 9.22, "spin_orbit_coupling_included": false, "bare_ionisation_energy_eV": 13.58, "bare_electron_affinity_eV": 2.83}, "fit": "1 cell of AlF₃(01-12) on 1 of Zr₃GeO₈(001), with [01-1-1] along [100], in 25.1 Å² and 96 atoms; the film is strained by +4.5% and +0.2% in the plane and +0.5% along its normal", "values": {"valence_offset_eV": -1.97, "conduction_offset_eV": 3.06, "work_of_separation_J_per_m2": 1.39, "shortest_distance_across_A": 1.9, "interface_dipole_eV": 2.95, "alignment": "straddling (type I), with the lower conduction edge in Zr₃GeO₈ and the higher valence edge in Zr₃GeO₈"}, "standard_errors": {}, "definitions": {"valence_offset_eV": "The film's valence edge less the substrate's.", "conduction_offset_eV": "The film's conduction edge less the substrate's.", "work_of_separation_J_per_m2": "The energy to part the interface into two relaxed slabs, with the film still strained.", "shortest_distance_across_A": "The shortest distance between an atom of the substrate and one of the film.", "interface_dipole_eV": "How far joining raises the film's levels against the substrate's, from where a common vacuum level puts them."}, "search": ["the learned potential PET-MAD, with D3's dispersion, relaxed 32 placings of 2 pairs of endings, and has a work of separation of 1.40 J/m² for this one", "Zr₃GeO₈ ends, before relaxing and in one cell of its face, in O₂, ZrGe at 0.9 Å, O₂ at 1.9 Å, O₂ at 2.6 Å", "AlF₃ ends, before relaxing and in one cell of its face, in F, F₂ at 1.4 Å, Al₂ at 1.7 Å, F₂ at 2.1 Å (the cut goes through a plane of F₂, and leaves it partly filled, with F)"], "other_endings": ["in the same DFT with Zr₃GeO₈ ending in O₂, Zr₂ at 1.0 Å, O₂ at 1.9 Å, O₂ at 2.6 Å, which ranks 0.10 J/m² behind: valence offset −2.51 eV, conduction offset +2.52 eV, dipole +2.24 eV and work of separation 1.29 J/m², with a bare ionisation energy of 8.82 eV for Zr₃GeO₈ and Al–O nearest across (its joined cell's furthest atom, of F, moved 0.58 Å)"], "bonding": "shortest distance across 1.90 Å (Al–O, the film's atom first); contacts within 1.17 times their covalent radii and 0.7 Å of both atoms' shortest: Al–O 4.0 per nm² at 1.90 Å, F–Zr 4.0 per nm² at 2.06 Å", "structure": {"cell_A": [[5.009, 0.0, 0.0], [0.0, 5.009, 0.0], [0.0, 0.0, 56.0]], "symbols": "O O Zr Zr O O O O Zr Ge O O O O Zr Zr O O O O Zr Ge O O O O Zr Zr O O O O Zr Ge O O O O Zr Zr O O O O Zr Ge O O F F F Al Al F F F F F F Al Al F F F F F F Al Al F F F F F F Al Al F F F F F F Al Al F F F F F F Al Al F F F", "substrate_atoms": 48, "positions_from_the_learned_potential_A": [[1.16, 1.18, 7.12], [3.84, 3.85, 7.12], [5.0, 2.51, 8.08], [2.5, 0.01, 8.08], [3.5, 1.51, 8.97], [1.5, 3.51, 8.97], [1.07, 1.08, 9.8], [3.94, 3.93, 9.8], [2.5, 2.51, 10.68], [5.01, 0.0, 10.71], [1.08, 3.93, 11.62], [3.93, 1.08, 11.62], [3.49, 3.49, 12.36], [1.52, 1.52, 12.36], [2.5, 0.0, 13.31], [0.0, 2.5, 13.31], [0.99, 4.02, 14.27], [4.02, 0.99, 14.27], [3.57, 3.57, 14.99], [1.44, 1.44, 14.99], [0.0, 0.0, 15.93], [2.5, 2.5, 15.93], [3.57, 1.44, 16.86], [1.44, 3.57, 16.86], [0.99, 0.99, 17.59], [4.02, 4.02, 17.59], [0.0, 2.5, 18.54], [2.5, 0.0, 18.54], [3.49, 1.52, 19.49], [1.52, 3.49, 19.49], [1.07, 1.07, 20.22], [3.94, 3.94, 20.22], [2.5, 2.5, 21.16], [0.0, 0.0, 21.16], [1.04, 3.94, 22.13], [3.98, 1.13, 22.05], [3.47, 3.53, 22.79], [1.58, 1.52, 22.91], [2.5, 4.97, 23.86], [4.97, 2.52, 23.68], [1.1, 3.79, 24.8], [4.25, 0.84, 24.57], [3.6, 3.56, 25.46], [1.81, 1.07, 25.73], [0.08, 4.96, 26.29], [2.78, 2.36, 26.54], [4.24, 1.56, 27.04], [1.75, 3.07, 27.74], [2.59, 2.8, 48.88], [3.66, 0.95, 47.39], [1.11, 1.22, 47.42], [2.52, 2.41, 47.26], [0.01, 4.95, 46.91], [1.36, 3.81, 46.88], [3.95, 3.54, 46.84], [5.0, 0.39, 45.24], [2.47, 2.07, 45.39], [0.97, 3.51, 43.86], [3.48, 3.9, 43.88], [4.92, 4.95, 43.53], [2.42, 2.44, 43.61], [3.88, 1.4, 43.27], [1.37, 0.99, 43.26], [2.33, 2.88, 41.82], [4.8, 4.52, 41.83], [3.27, 0.99, 40.38], [0.78, 1.4, 40.39], [2.22, 2.45, 40.09], [4.73, 4.95, 40.09], [1.18, 3.91, 39.8], [3.68, 3.49, 39.79], [4.64, 0.38, 38.35], [2.1, 2.01, 38.35], [0.57, 3.5, 36.9], [3.09, 3.91, 36.92], [4.53, 4.96, 36.61], [2.02, 2.45, 36.61], [3.48, 1.4, 36.33], [0.97, 0.99, 36.31], [1.94, 2.88, 34.87], [4.4, 4.52, 34.88], [2.95, 1.04, 33.43], [0.45, 1.37, 33.45], [1.86, 2.46, 33.1], [4.37, 4.97, 33.14], [0.77, 3.88, 32.85], [3.28, 3.55, 32.83], [4.34, 0.42, 31.41], [1.79, 2.03, 31.36], [0.38, 3.57, 30.03], [2.87, 3.85, 30.04], [4.25, 4.95, 29.7], [1.74, 2.51, 29.54], [3.11, 1.31, 29.36], [0.63, 1.05, 29.29], [4.25, 4.26, 28.04]], "relaxed_positions_A": [[1.16, 1.18, 7.12], [3.84, 3.85, 7.12], [5.0, 2.51, 8.08], [2.5, 0.01, 8.08], [3.5, 1.51, 8.97], [1.5, 3.51, 8.97], [1.07, 1.08, 9.8], [3.94, 3.93, 9.8], [2.5, 2.51, 10.68], [5.01, 0.0, 10.71], [1.08, 3.93, 11.62], [3.93, 1.08, 11.62], [3.49, 3.49, 12.36], [1.52, 1.52, 12.36], [2.5, 0.0, 13.31], [0.0, 2.5, 13.31], [0.99, 4.02, 14.27], [4.02, 0.99, 14.27], [3.57, 3.57, 14.99], [1.44, 1.44, 14.99], [0.0, 0.0, 15.93], [2.5, 2.5, 15.93], [3.57, 1.44, 16.86], [1.44, 3.57, 16.86], [0.99, 0.99, 17.59], [4.02, 4.02, 17.59], [0.0, 2.5, 18.54], [2.5, 0.0, 18.54], [3.49, 1.52, 19.49], [1.52, 3.49, 19.49], [1.07, 1.07, 20.22], [3.94, 3.94, 20.22], [2.5, 2.5, 21.16], [0.0, 0.0, 21.16], [1.04, 3.94, 22.12], [3.98, 1.14, 22.04], [3.48, 3.53, 22.79], [1.58, 1.53, 22.91], [2.51, 4.98, 23.86], [4.97, 2.52, 23.69], [1.1, 3.8, 24.79], [4.27, 0.83, 24.55], [3.6, 3.56, 25.45], [1.81, 1.08, 25.72], [0.1, 4.96, 26.3], [2.78, 2.37, 26.54], [4.23, 1.55, 27.02], [1.74, 3.07, 27.74], [2.59, 2.79, 48.85], [3.66, 0.94, 47.36], [1.11, 1.22, 47.39], [2.52, 2.4, 47.24], [0.01, 4.94, 46.89], [1.36, 3.8, 46.86], [3.95, 3.53, 46.82], [5.0, 0.39, 45.22], [2.47, 2.06, 45.36], [0.97, 3.5, 43.83], [3.48, 3.89, 43.85], [4.92, 4.94, 43.5], [2.42, 2.44, 43.58], [3.88, 1.4, 43.25], [1.37, 0.98, 43.24], [2.33, 2.88, 41.8], [4.8, 4.51, 41.8], [3.27, 0.99, 40.35], [0.78, 1.39, 40.37], [2.23, 2.45, 40.06], [4.73, 4.95, 40.06], [1.18, 3.9, 39.78], [3.68, 3.49, 39.76], [4.64, 0.37, 38.32], [2.1, 2.01, 38.33], [0.57, 3.49, 36.88], [3.09, 3.9, 36.89], [4.53, 4.95, 36.59], [2.02, 2.44, 36.59], [3.48, 1.4, 36.3], [0.98, 0.98, 36.29], [1.94, 2.88, 34.85], [4.4, 4.51, 34.85], [2.95, 1.03, 33.4], [0.45, 1.37, 33.42], [1.86, 2.45, 33.09], [4.37, 4.96, 33.13], [0.77, 3.88, 32.82], [3.28, 3.54, 32.8], [4.34, 0.42, 31.39], [1.78, 2.02, 31.34], [0.36, 3.56, 30.01], [2.86, 3.85, 30.02], [4.24, 4.94, 29.7], [1.73, 2.5, 29.55], [3.1, 1.3, 29.34], [0.63, 1.03, 29.26], [4.24, 4.25, 28.02]], "largest_force_eV_per_A": 0.058}, "notes_on_the_results": {"warnings": ["AlF₃'s bare levels, and so the dipole, are those of its partly filled plane, and may be far from a real surface's. So may the line-up, where the crystals hardly bond."]}, "run_times": ["structure search with the learned potential PET-MAD and D3 (96 atoms): 356 s on 16 vCPUs (AMD EPYC).", "r²SCAN+rVV10 potentials and edges of a bulk crystal in our DFT code, 2 runs (8 to 12 atoms): 9 s each on 16 vCPUs (AMD EPYC, Intel Xeon).", "HSE06 band edges of a bulk crystal in our DFT code, 2 runs (8 to 12 atoms): 10 to 13 s each on 16 vCPUs (AMD EPYC, Intel Xeon).", "r²SCAN+rVV10 relaxation of a slab in our DFT code, 5 runs (48 to 96 atoms): 46 to 265 s each on 16 vCPUs (AMD EPYC).", "r²SCAN+rVV10 single point of a slab in our DFT code, 5 runs (48 to 96 atoms): 13 to 67 s each on 16 vCPUs (AMD EPYC)."]}